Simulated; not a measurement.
{"film": "amorphous In–Ga–Zn oxide (In:Ga:Zn = 5:1:6)", "defect": "a doubly ionised oxygen vacancy", "series": "Oxygen vacancies in whole cells of amorphous In–Ga–Zn oxides, from film to film", "method": "Plane-wave PAW DFT in our DFT code, at the one k-point (¼, ¼, ¼) and at the film's own fixed lattice. r²SCAN found the structures, with the middle of a smooth cutoff at 330 eV in the searches and then at 540 eV. HSE06, DD-PBE0 and HISS are single points at those structures, at 510 eV. DD-PBE0 has 1/ε∞ = 0.256 of exact exchange, by the film's calculated ε∞, and HISS is a double range-separated hybrid. An even number of electrons was relaxed without spin, and then tested for a lower magnetic state in r²SCAN, but not in the hybrids. \"HSE06, relaxed\" has each structure converged again in HSE06. The search alone was at the k-point (½, ½, ½). A site is named by the metals about its O in the perfect film. A vacancy's site is the O's place that is left over when all O are matched to those by the least movement. The vacancy was relaxed at every O, and again with each near O halfway into it. Further starts came from a learned potential, which relaxed nine hard shakes at every O, and annealed the 16 lowest sites for 16 ps at up to 900 K. The neutral vacancy was relaxed at every O and about the lowest ionised forms, with metals drawn together, but had no anneal of its own, which may raise the level. A neutral form counts only if it keeps its electrons, though one that gives them to the conduction band may lie lower. A minimum or a hop wasn't kept if its atoms that move over 0.5 Å (16 or more, for a neutral form) form a chain across the cell, and so join their own images. A glass can relax for good when it's disturbed. So at low or limiting minima the defect was undone and the film relaxed, and any gain of over 0.05 eV was added back there, and at each minimum that is nearer to that film than to the first. That test can miss a gain, so a low site may still owe some of its depth to one. It can also find a gain that a form hadn't taken, which puts that form too high. A vacancy's O was put back in its own place and in other holes, 24 of them for the lowest sites. Hops between those minima were then tried in rounds, the likeliest to carry the flow first, by nudged elastic bands, and each saddle was converged and relaxed down both sides. It gets the lesser of their gains, and lies no lower than either. A converged elastic band also joins its own ends, at its top, and a low one that failed to was run longer, with twice the images. A band can step over a narrow saddle or a gain, or pass through a minimum or a hop that spans the cell, and so may join its ends too low. A minimum's chain across the cell was counted from the first film. But once the search had ended, up to two refused minima of charge +2 were tested further, if they lay over 0.05 eV under the lowest and had no chain as counted from a film that had relaxed for good. Each was kept if it stayed that low after more tests for a gain, and also after allowing for its change against plain vacancies in a cell four times as large. A gain that those tests found was also added back at any kept minimum that is nearer to its film than to every earlier one. The long-range barrier is the top of the lowest way that was found from a site to its own periodic image, over the cell's lowest site, without the zero-point energy. The diffusivity D is that of one defect in equilibrium on the whole periodic network, as the mean of three axes. The search aims at the lowest way in any direction, so D is often that of one channel, which repeats from cell to cell. Rates are from harmonic transition-state theory with quantum modes and no thermal expansion, times Skodje and Truhlar's tunnelling factor for a parabolic barrier. A prefactor is one saddle's rate divided by exp(−barrier/kT), so it includes the zero-point energy, which the barrier leaves out. Every method's rate has r²SCAN's prefactor, in which any other mode within 15 cm⁻¹ of zero counts as 15. The modes are the whole cell's, at the search's settings. A site's share of the time includes its vibrations' free energy, and a rate from the lowest site counts only for that site's share. Only the sites and saddles that matter most were converged at 540 eV, and have their own hybrids and modes. The rest keep the search's energies, moved as those moved on average, though a hybrid can reorder them by a few tenths of an eV. A linear fit of ours, of the hybrids' energies to interatomic distances, then picked any further minima of charge +2 that a hybrid might put under the lowest, and up to three of those were converged too. One was passed over if it lay in another relaxed film, or if its own or a neighbour's undoing showed a gain in r²SCAN, or by that fit one of over half its depth in a hybrid. No value is the fit's. It also picked saddles to converge, where their assumed heights made a hybrid's way across seem too low or too high. A step's free energy is never taken as lower than that of either end. Where unconverged minima more than halved D in that way, the weightiest were converged too. A missed hop would make D too low, and a missed deeper site too high. A real film also has rarer and deeper sites than one cell, and other defects that trap, so fewer defects should move more slowly there. A formation energy has the Fermi level at the same method's conduction edge, with the atoms at rest, counts O from ½O₂ and H from ½H₂, and has Kumagai and Oba's correction for a charge's images, as the mean over the cell's converged structures at that charge. The level is the Fermi level at which the lowest forms that were found at the two charges tie, wherever they lie in the cell. It's counted from that edge, so one in the gap is negative. D is the vacancy's, as the net flow of O that it carries, and not a tracer's. D at the edge is for the Fermi level at the conduction edge, if the ionised vacancy freely becomes the cell's lowest neutral one, which is assumed not to move. That one's hops would raise it, and a lower neutral form would lower it. It leaves out the charge +1, and the change in vibrations between those two. In, Ga and Zn count as bonded to O within 2.65, 2.35 and 2.5 Å, and to H within 2.45, 2.2 and 2.25. A bond to O is broken or made if it passes that by 0.15 Å on both sides.", "film's_making": "The film is modelled by 7 cubic, periodic and stoichiometric cells of 162 atoms, with no surface and no hydrogen of their own. A learned potential cooled each from a melt, at 10 K/ps from 1,900 to 700 K, at no pressure. 1 more of this film's cells was dropped for beginning to crystallise. r²SCAN relaxed the cells to zero pressure, though a cube keeps a shear stress of about 1 GPa, and aged them: it put a vacancy (neutral, and +2) or a proton at each O, or a hydride beside each metal atom, relaxed, undid that and relaxed again, and kept any form that was over 0.04 eV lower with no O–O or metal–metal bond. A wider search can still find lower ones. A sputtered or ALD film isn't made so, and its structure may differ.", "known_errors": "An ionised vacancy's change fills much of so small a cell, so one cell's figures are rough. In six cells of different compositions, r²SCAN's search went on with more starts at every O, about 65% more hops and a longer anneal at 1,000 K. That found a lower way across in three, by 0.10 to 0.32 eV, and moved the barrier by 0.13 eV (root mean square; 9%) and D at 300 °C by 0.9 of a decade. In 12 cells the lowest site and the two weightiest saddles were converged again in a cell eight times as large, in r²SCAN at the lower cutoff and with no new search. The heights of 19 saddles moved by 0.27 eV (root mean square; 19% of the mean barrier), and by up to 0.8, while 5 didn't converge. None of those cells was of lowered density. A minimum that is nearer to several relaxed films than to the first takes the greatest of their gains, which may be too much. At the search's own sites every method takes r²SCAN's gain, which the lowest has in about a third of the cells. Some of a site's depth in a hybrid may be a gain of the film's that r²SCAN lacks. The remaining tests were of single hops in such films. At the full cutoff and with opposite finite differences, 12 hops' r²SCAN prefactors moved by 0.08 of a decade (root mean square; 20%), but the harmonic approximation itself wasn't tested. At the same structures, 31 r²SCAN barriers differed in VASP by 0.05 eV (root mean square; 6%). Against the RPA at the same structures, 36 barriers of defects with H were on average 12% lower in r²SCAN, and 7 to 8% in HSE06 and DD-PBE0, while HISS's scattered by 12%. For 24 of bare vacancies, the root mean square difference was 5% in HSE06 and DD-PBE0, 10% in r²SCAN and 14% in HISS.", "lab_check": "We found no measured barrier or rate that is known to be this defect's, so these values are unchecked. Models of films' anneals and transistors' drift that were built on like calculations have missed their tests against measurements.", "cell": {"name": "cell 2", "atoms": "In30 Ga6 Zn36 O90", "side_Å": 12.76, "film's_density_g/cm³": 6.14, "defects_per_cm³": "5e+20"}, "search": "646 relaxations and 630 tried hops gave 542 minima and 317 saddles that were kept. Of those, 7 sites and 17 tops were converged at 540 eV and kept, which in r²SCAN at 300 °C have 94% of the defect's time and 25% of the resistance. The main ones are given.", "lowest_sites": [{"site": "O 127 (In2Zn2)", "film's_change": {"furthest_move": "O by 1.12 Å", "move_over_0.5_Å": "1 O", "bonds_broken": "1 Zn–O", "bonds_made": "1 In–O and 1 Zn–O"}, "over_the_lowest_eV": {"r²SCAN": 0.0, "HSE06": 0.0, "DD-PBE0": 0.0, "HISS": 0.0, "HSE06, relaxed": 0.0}, "share_of_the_defect's_time_in_r²SCAN": {"100 °C": "38%", "400 °C": "24%"}, "notes": ["Here or in a minimum beside it the film itself has relaxed for good, for which 0.13 eV, from the search, was added to every method's energy."]}, {"site": "O 127 (In2Zn2)", "film's_change": {"furthest_move": "Zn by 1.26 Å", "move_over_0.5_Å": "4 Zn and 3 O", "bonds_broken": "1 In–O and 5 Zn–O", "bonds_made": "2 In–O, 1 Ga–O and 7 Zn–O"}, "over_the_lowest_eV": {"r²SCAN": 0.03, "HSE06": 0.1, "DD-PBE0": 0.11, "HISS": 0.16, "HSE06, relaxed": 0.1}, "share_of_the_defect's_time_in_r²SCAN": {"100 °C": "48%", "400 °C": "41%"}, "notes": ["Here or in a minimum beside it the film itself has relaxed for good, for which 0.10 eV, from the search, was added to every method's energy."]}], "lowest_way_across_in_r²SCAN": {"steps": 17, "sites": "O 139 (Zn4), O 90 (In2Zn), O 74 (InZn3), O 72 (In2Zn2), O 83 (InGaZn2), O 149 (GaZn2), O 83 (InGaZn2), O 127 (In2Zn2), O 95 (In2Zn2), O 139 (Zn4)"}, "limiting_steps": [{"step": "O moves into the vacancy", "top": "a saddle", "sites": ["In3", "In3Zn"], "O_moves_Å": 1.92, "film's_change": {"furthest_move": "O by 1.92 Å", "move_over_0.5_Å": "3 O and 2 Zn", "bonds_broken": "3 Zn–O", "bonds_made": "3 In–O and 2 Zn–O"}, "moving_O's_metals": "Zn at 2.04 Å (5 O), In at 2.07 Å (5 O), In at 2.17 Å (5 O)", "atoms_within_3.5_Å_of_the_moving_O_xyz": "O 0.00 0.00 0.00; Zn 0.53 0.40 1.93; In -2.06 -0.04 0.12; In 1.68 0.99 -0.94; O 2.38 0.16 0.89; In 1.84 -1.85 0.60; O -1.68 0.07 -2.14; O -1.73 -0.32 2.17; In -0.29 -1.69 -2.45; O 1.35 -0.06 -2.67; O 0.84 -1.47 2.50; O 1.34 -2.56 -1.37; O 0.50 2.80 -1.73; O 0.57 2.22 2.55", "imaginary_wavenumber_cm⁻¹": 51, "over_the_lowest_site_eV": {"HSE06": 1.64, "DD-PBE0": 1.65, "HSE06, relaxed": 1.64}, "prefactor_from_r²SCAN's_lowest_site_THz": {"100 °C": 110.0, "200 °C": 100.0, "300 °C": 100.0, "400 °C": 98.0}, "share_of_the_network's_resistance_in_r²SCAN": {"100 °C": "8%", "400 °C": "6%"}}, {"step": "O moves into the vacancy", "top": "a saddle", "sites": ["In2Zn", "In3"], "O_moves_Å": 2.04, "film's_change": {"furthest_move": "O by 2.04 Å", "move_over_0.5_Å": "4 O and 1 In", "bonds_broken": "3 In–O", "bonds_made": "3 In–O, 1 Ga–O and 1 Zn–O"}, "moving_O's_metals": "Zn at 1.92 Å (4 O), In at 2.04 Å (5 O)", "imaginary_wavenumber_cm⁻¹": 98, "over_the_lowest_site_eV": {"r²SCAN": 1.5, "DD-PBE0": 1.59}, "prefactor_from_r²SCAN's_lowest_site_THz": {"100 °C": 220.0, "200 °C": 200.0, "300 °C": 190.0, "400 °C": 190.0}, "share_of_the_network's_resistance_in_r²SCAN": {"100 °C": "3%", "400 °C": "5%"}}, {"step": "the film rearranges about the defect", "top": "a saddle", "sites": ["In2Zn2", "Zn4"], "O_moves_Å": 0.88, "film's_change": {"furthest_move": "Zn by 0.98 Å", "move_over_0.5_Å": "1 Zn and 2 O", "bonds_broken": "1 Zn–O", "bonds_made": "1 In–O and 1 Zn–O"}, "moving_O's_metals": "Zn at 1.94 Å (4 O), Zn at 1.95 Å (4 O), Zn at 2.06 Å (4 O)", "imaginary_wavenumber_cm⁻¹": 79, "over_the_lowest_site_eV": {"r²SCAN": 1.39, "HSE06": 1.5, "DD-PBE0": 1.5, "HSE06, relaxed": 1.49}, "prefactor_from_r²SCAN's_lowest_site_THz": {"100 °C": 15.0, "200 °C": 16.0, "300 °C": 16.0, "400 °C": 16.0}, "share_of_the_network's_resistance_in_r²SCAN": {"100 °C": "5%", "400 °C": "2%"}, "sets_the_barrier_in": ["r²SCAN"]}, {"step": "O moves into the vacancy", "top": "a saddle", "sites": ["In3", "In2Zn"], "O_moves_Å": 1.56, "film's_change": {"furthest_move": "Zn by 1.63 Å", "move_over_0.5_Å": "3 Zn, 3 O and 1 In", "bonds_broken": "2 In–O and 4 Zn–O", "bonds_made": "1 In–O and 2 Zn–O"}, "moving_O's_metals": "In at 2.07 Å (5 O), In at 2.11 Å (6 O), In at 2.36 Å (5 O)", "atoms_within_3.5_Å_of_the_moving_O_xyz": "O 0.00 0.00 0.00; In -1.93 -0.54 0.52; In 2.03 -0.07 -0.57; In -0.36 2.30 0.38; Zn -0.70 -0.46 -2.47; O -2.22 1.53 -0.16; O 1.53 2.18 -0.65; O 0.99 0.26 -2.77; O -1.42 -2.10 1.93; O 2.55 -2.16 -0.20; Ga 0.97 2.09 -2.46", "imaginary_wavenumber_cm⁻¹": 120, "over_the_lowest_site_eV": {"r²SCAN": 1.43, "HSE06": 1.48, "DD-PBE0": 1.48, "HSE06, relaxed": 1.47}, "prefactor_from_r²SCAN's_lowest_site_THz": {"100 °C": 52.0, "200 °C": 52.0, "300 °C": 53.0, "400 °C": 53.0}, "share_of_the_network's_resistance_in_r²SCAN": {"100 °C": "5%", "400 °C": "4%"}, "sets_the_barrier_in": ["HSE06", "DD-PBE0", "HSE06, relaxed"]}, {"step": "the film rearranges about the defect", "top": "a saddle", "sites": ["In2Zn", "In3"], "O_moves_Å": 1.47, "film's_change": {"furthest_move": "Zn by 1.81 Å", "move_over_0.5_Å": "2 Zn, 2 O and 2 In", "bonds_broken": "2 In–O and 2 Zn–O", "bonds_made": "1 In–O and 3 Zn–O"}, "moving_O's_metals": "In at 2.07 Å (5 O), In at 2.12 Å (6 O), In at 2.39 Å (5 O)", "atoms_within_3.5_Å_of_the_moving_O_xyz": "O 0.00 0.00 0.00; In -1.94 -0.52 0.50; In 2.02 -0.08 -0.64; In -0.35 2.33 0.35; Zn -0.72 -0.45 -2.49; O -2.21 1.56 -0.17; O 1.51 2.17 -0.71; O 0.96 0.26 -2.80; O -1.43 -2.09 1.92; O 2.53 -2.15 -0.29; Ga 0.94 2.10 -2.52", "imaginary_wavenumber_cm⁻¹": 122, "over_the_lowest_site_eV": {"r²SCAN": 1.55, "HSE06": 1.55, "DD-PBE0": 1.55, "HSE06, relaxed": 1.52}, "prefactor_from_r²SCAN's_lowest_site_THz": {"100 °C": 32.0, "200 °C": 37.0, "300 °C": 40.0, "400 °C": 42.0}, "share_of_the_network's_resistance_in_r²SCAN": {"100 °C": "0%", "400 °C": "0%"}, "sets_the_barrier_in": ["HISS"]}], "long-range_barrier_eV": {"r²SCAN": 1.39, "HSE06": 1.48, "DD-PBE0": 1.48, "HISS": 1.46, "HSE06, relaxed": 1.47}, "its_range_across_methods": {"eV": 0.09, "percent_of_their_mean": 6}, "that_barrier_plus_the_lowest_site's_formation_energy_eV": {"r²SCAN": 2.74, "HSE06": 2.93, "DD-PBE0": 3.6, "HISS": 3.85, "HSE06, relaxed": 3.01}, "plainly_relaxed_vacancies_over_the_lowest_site_in_r²SCAN_eV": {"least": 0.0, "median": 1.47}, "level_(+2/0)_between_the_lowest_forms,_from_the_conduction_edge_eV": {"r²SCAN": 0.54, "HSE06": 0.37, "DD-PBE0": 0.04, "HISS": 0.1, "HSE06, relaxed": 0.32}, "diffusivity": {"100 °C": {"log10_of_D_in_cm²/s": {"r²SCAN": -19.1, "HSE06": -20.3, "DD-PBE0": -20.3, "HISS": -20.3, "HSE06, relaxed": -20.1}, "range_in_decades": 1.3, "log10_of_D_at_the_edge": "the same"}, "200 °C": {"log10_of_D_in_cm²/s": {"r²SCAN": -15.1, "HSE06": -16.0, "DD-PBE0": -16.0, "HISS": -16.1, "HSE06, relaxed": -15.8}, "range_in_decades": 1.1, "log10_of_D_at_the_edge": {"r²SCAN": -15.1, "HSE06": -16.0, "DD-PBE0": -16.1, "HISS": -16.1, "HSE06, relaxed": -15.8}}, "300 °C": {"log10_of_D_in_cm²/s": {"r²SCAN": -12.5, "HSE06": -13.2, "DD-PBE0": -13.2, "HSE06, relaxed": -13.1}, "range_in_decades": 1.0, "log10_of_D_at_the_edge": {"r²SCAN": -12.5, "HSE06": -13.2, "HSE06, relaxed": -13.1}}, "400 °C": {"log10_of_D_in_cm²/s": {"r²SCAN": -10.6, "HSE06": -11.3, "DD-PBE0": -11.3, "HISS": -11.6, "HSE06, relaxed": -11.2}, "range_in_decades": 0.9, "log10_of_D_at_the_edge": "the same"}}, "Arrhenius_fit_of_D": {"activation_energy_eV": {"r²SCAN": 1.4, "HSE06": 1.5, "DD-PBE0": 1.5, "HISS": 1.44, "HSE06, relaxed": 1.48}, "log10_of_D0_in_cm²/s": {"r²SCAN": -0.2, "HSE06": -0.1, "DD-PBE0": -0.1, "HISS": -0.8, "HSE06, relaxed": -0.1}}, "notes": ["The defect was undone at 75 minima of charge +2, and gains of up to 0.45 eV were added back at 36 of all 542. Without that, r²SCAN's barrier in the search would be 1.56 eV and not 1.37.", "In the search's r²SCAN a refused minimum lay 0.54 eV (39% of the long-range barrier) under the lowest site, in a film that had relaxed for good, with the gain that was then known added back. It wasn't kept, as its own or a neighbouring minimum's test found a still lower film, though it may not have taken all that gain.", "In the search's r²SCAN a refused minimum lay 0.24 eV (18% of the long-range barrier) under the lowest site, in a film that had relaxed for good, with the gain that was then known added back. It wasn't kept, as its own or a neighbouring minimum's test found a still lower film, though it may not have taken all that gain."], "run_times": ["rough r²SCAN relaxations of a search, in our DFT code, 270 runs (162 atoms): 49 to 1,553 s each on 4 vCPUs (AMD EPYC, Intel Xeon).", "rough r²SCAN searches for saddles, from guesses or nudged elastic bands, with their descents, in our DFT code, 300 runs (161 atoms): 111 to 5,656 s each on 4 vCPUs (AMD EPYC, Intel Xeon).", "rough r²SCAN relaxations of a search, in our DFT code, 48 runs (162 atoms): 45 to 744 s each on 8 vCPUs (AMD EPYC, Intel Xeon).", "r²SCAN relaxation and single point, in our DFT code, 7 runs (161 atoms): 192 to 664 s each on 8 vCPUs (AMD EPYC, Intel Xeon).", "single points in HSE06, DD-PBE0, HISS, with the search for lower states, in our DFT code, 21 runs (161 atoms): 38 to 55 s each on one H100.", "HSE06 relaxation and single point, in our DFT code, 7 runs (161 atoms): 22 to 36 s each on one H100.", "the whole cell's rough r²SCAN force constants, by finite differences, in our DFT code, 24 runs (161 atoms): 125 to 181 s each on one H100.", "r²SCAN saddle search and single point, in our DFT code, 17 runs (161 atoms): 177 to 859 s each on 8 vCPUs (AMD EPYC, Intel Xeon).", "HSE06 saddle search and single point, in our DFT code, 14 runs (161 atoms): 29 to 80 s each on one H100.", "single points in HSE06, DD-PBE0, HISS, with the search for lower states, in our DFT code, 3 runs (161 atoms): 568 to 3,071 s each on 16 vCPUs (AMD EPYC, Intel Xeon).", "HSE06 saddle search and single point, in our DFT code, 3 runs (161 atoms): 1,901 to 2,476 s each on 16 vCPUs (Intel Xeon).", "the molecule O₂ in each method, in our DFT code (2 atoms): 66 s on one H200."]}